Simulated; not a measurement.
{"formula": "Sc3IrGa5", "space_group": "Amm2", "property": "plasma frequency and Fermi velocity", "method": {"name": "r²SCAN", "program": "The DFT code and BoltzTraP2 26.3.1", "known_error": "In our tests on 28 metals, its plasma frequencies missed the measured ones by 13% in the median and were mostly too high, most of all in the magnets Fe and FeSn, at 1.7 and 2.6 times the measured."}, "notes": ["BoltzTraP2 interpolated the bands from 558 irreducible k-points. The sums over the Fermi surface are at 300 K, without spin–orbit coupling. The plasma frequency is Drude's, unscreened. All electrons are taken to have one mean free path λ, which isn't calculated. Correlations that make electrons heavier are left out."], "values": {"plasma_frequency_eV": 2.56, "rms_fermi_velocity_1e5_m_per_s": 3.69, "resistivity_times_mean_free_path_1e-16_ohm_m2": 29.7, "lowest_plasma_frequency_eV": 1.69, "highest_plasma_frequency_eV": 3.52, "resistivity_times_mean_free_path_along_best_axis_1e-16_ohm_m2": 17.5, "resistivity_times_mean_free_path_along_worst_axis_1e-16_ohm_m2": 54.2}, "structure": {"cell": {"a": 4.128, "b": 11.831, "c": 6.419}, "sites": [["Sc", "2a", 0, 0, 0], ["Sc", "4d", 0, 0.2125, 0.3284], ["Ir", "2b", 0.5, 0, 0.3056], ["Ga", "2a", 0, 0, 0.5317], ["Ga", "4e", 0.5, 0.1321, 0.6423], ["Ga", "4e", 0.5, 0.1592, 0.0411]], "relaxed_in": "r²SCAN", "starting_structure": "a guess, made by putting other elements into another crystal's structure, and relaxing or resizing it with learned potentials"}, "ground_state": {"method": "r²SCAN", "program": "dft", "energy_above_hull_meV_per_atom": 71, "magnetic_order": "none"}, "notes_on_the_results": {"notes": ["The plasma frequency is 3.52 eV along a, 2.09 along b and 1.69 along c, with a root mean square of 2.56. On their own k-mesh, these sums have 0.32 states per eV and atom at the Fermi level.", "The resistivity times λ is 17.5 × 10⁻¹⁶ Ω m² along a, 39.4 along b and 54.2 along c, with a harmonic mean of 29.7.", "The remaining notes are on the crystal's structure and ground state.", "The crystal lies 71 meV per atom above another structure of this formula, one built by analogy with a form of Lu₃CoGa₅, in space group P-62m."]}, "run_times": {"this_property": ["r²SCAN single point with band energies (9 atoms, 288 k-points, bands at 92 k-points): 43 s on 4 vCPUs (Intel Xeon).", "r²SCAN single point with band energies, 4 runs (9 atoms, 288 k-points): from 14 s (bands at 320 k-points) to 34 s (bands at 558 k-points) on 16 vCPUs (Intel Xeon), summing to 91 s.", "BoltzTraP2, band interpolation and Boltzmann transport, 3 runs (9 atoms, 5 bands): from 3 s (92 irreducible k-points) to 4 s (558 irreducible k-points) on 4 vCPUs (AMD EPYC), summing to 11 s.", "Together these used 28 vCPU-minutes."]}}